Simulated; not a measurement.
{"material": "amorphous Si₄₀Al₃₀Sc₁₇La₁₃ oxide", "family": "silicate, aluminate and oxynitride glasses", "design": {"Al": 30, "Mg": 0, "Sr": 0, "La": 13, "Y": 0, "Sc": 17, "Ta": 0, "Ti": 0, "nitrogen": 0}, "nominal_atomic_percent": {"Si": 14.81, "Al": 11.11, "Sc": 6.3, "La": 4.82, "O": 62.96}, "method": "One small cell of this glass, which a learned potential quenched from the melt. r²SCAN in the DFT code relaxed the atoms without spin, in a cell whose volume the potential had set, and HSE06 was run on the result. A gap lies between a cell's highest filled and lowest empty levels at Γ, so tail and defect states count. The formation energy is from the elements' crystals and O₂ and N₂ molecules, with no correction. The quench is many orders of magnitude faster than any real melt's, and the glass has no hydrogen or pores, so a deposited film may be denser or lighter. This composition may crystallise or unmix when it is really melted.", "check_against_measurements": "None of these values has been checked against measurements.", "atoms_in_the_cell": {"Al": 9, "La": 4, "O": 51, "Sc": 5, "Si": 12}, "shows_crystalline_order": false, "formation_energy_ev_per_atom": -3.23, "r2scan_gap_ev": 4.811, "hse06_gap_ev": 6.086, "relaxation": {"converged": true, "steps": 13, "energy_change_ev": -0.149, "largest_force_left_ev_per_angstrom": 0.059}, "structure_from_the_learned_potential": {"cubic_cell_side_angstrom": 10.288, "positions_angstrom": {"Al": [[1.382, 5.812, 1.187], [2.616, 7.986, 9.287], [4.983, 9.337, 7.907], [6.016, 2.781, 4.255], [2.254, 0.248, 6.299], [7.968, 8.858, 0.961], [0.418, 8.726, 2.514], [0.356, 6.656, 4.151], [2.64, 2.195, 8.444]], "La": [[4.758, 0.238, 0.718], [6.197, 9.68, 4.158], [7.136, 6.091, 2.583], [9.399, 7.535, 8.953]], "O": [[9.561, 9.427, 1.427], [5.994, 3.843, 6.301], [4.23, 2.755, 10.105], [7.706, 1.703, 7.758], [6.236, 3.871, 1.091], [8.575, 3.204, 1.515], [1.095, 5.174, 7.341], [3.291, 1.573, 2.22], [7.158, 1.4, 0.26], [7.823, 9.333, 9.537], [1.045, 9.244, 6.451], [1.765, 9.747, 2.239], [6.39, 1.84, 2.705], [7.666, 6.268, 7.329], [9.319, 0.451, 5.65], [9.845, 2.917, 3.704], [1.786, 3.534, 9.284], [6.302, 3.59, 8.769], [2.296, 0.649, 4.611], [1.625, 6.552, 5.257], [3.888, 0.034, 6.955], [4.777, 5.45, 9.939], [2.992, 4.85, 1.488], [0.684, 4.286, 1.755], [4.376, 3.422, 4.506], [8.846, 8.301, 6.52], [2.75, 6.99, 0.484], [5.942, 0.377, 8.672], [0.78, 6.967, 2.435], [7.343, 3.967, 3.934], [5.02, 6.578, 2.07], [1.475, 1.565, 7.248], [7.084, 7.35, 4.741], [3.843, 2.861, 7.243], [6.643, 9.268, 1.957], [2.622, 7.232, 7.736], [8.203, 7.119, 0.778], [2.448, 1.061, 9.826], [3.626, 5.31, 6.327], [4.205, 9.713, 3.148], [6.137, 1.369, 5.316], [4.159, 8.82, 9.372], [0.514, 5.761, 9.856], [9.446, 0.827, 9.094], [1.027, 8.682, 9.57], [0.582, 1.829, 1.417], [8.909, 3.47, 6.026], [6.144, 8.491, 6.864], [9.504, 3.806, 8.504], [9.349, 5.499, 4.198], [10.094, 8.455, 4.212]], "Sc": [[7.689, 4.236, 7.506], [5.718, 1.839, 7.224], [9.685, 1.808, 7.161], [0.652, 0.247, 0.082], [2.433, 2.875, 0.981]], "Si": [[7.72, 0.679, 9.11], [9.932, 9.271, 5.688], [0.619, 4.532, 8.759], [8.888, 3.958, 4.507], [2.838, 0.309, 3.156], [10.067, 3.025, 2.103], [5.336, 3.92, 9.982], [4.359, 3.923, 6.047], [2.255, 6.123, 6.656], [7.352, 7.52, 6.334], [4.004, 6.03, 0.979], [7.128, 2.527, 1.437]]}}, "structure_relaxed_by_dft": {"cubic_cell_side_angstrom": 10.288, "positions_angstrom": {"Al": [[1.469, 5.838, 1.246], [2.585, 7.973, 9.329], [4.989, 9.302, 7.894], [6.052, 2.782, 4.329], [2.274, 0.227, 6.293], [7.971, 8.866, 0.942], [0.409, 8.728, 2.531], [0.421, 6.633, 4.183], [2.584, 2.211, 8.432]], "La": [[4.735, 0.206, 0.712], [6.183, 9.665, 4.115], [7.183, 6.031, 2.598], [9.321, 7.328, 8.973]], "O": [[9.527, 9.451, 1.492], [6.004, 3.747, 6.253], [4.1, 2.806, 9.998], [7.71, 1.744, 7.76], [6.155, 3.818, 1.068], [8.539, 3.279, 1.542], [1.18, 5.169, 7.348], [3.239, 1.601, 2.207], [7.181, 1.412, 0.262], [7.905, 9.338, 9.516], [1.027, 9.253, 6.474], [1.751, 9.752, 2.22], [6.43, 1.859, 2.742], [7.523, 6.222, 7.258], [9.23, 0.334, 5.592], [9.869, 2.909, 3.713], [1.572, 3.448, 9.265], [6.228, 3.566, 8.747], [2.3, 0.589, 4.601], [1.705, 6.597, 5.279], [3.921, 0.047, 6.951], [4.778, 5.469, 9.938], [3.018, 4.86, 1.488], [0.671, 4.313, 1.748], [4.388, 3.429, 4.474], [8.853, 8.202, 6.537], [2.851, 7.085, 0.594], [5.985, 0.332, 8.661], [0.793, 6.968, 2.463], [7.407, 3.959, 4.026], [5.097, 6.523, 2.09], [1.453, 1.543, 7.202], [7.109, 7.378, 4.683], [3.81, 2.84, 7.188], [6.601, 9.272, 1.879], [2.706, 7.242, 7.758], [8.22, 7.116, 0.782], [2.401, 1.045, 9.808], [3.698, 5.318, 6.325], [4.202, 9.746, 3.059], [6.129, 1.318, 5.33], [4.136, 8.85, 9.363], [0.793, 5.892, 9.873], [9.468, 0.889, 9.05], [0.98, 8.669, 9.574], [0.533, 1.852, 1.397], [9.011, 3.443, 6.11], [6.133, 8.492, 6.807], [9.327, 4.492, 8.675], [9.432, 5.469, 4.284], [10.104, 8.399, 4.233]], "Sc": [[7.651, 4.223, 7.528], [5.666, 1.773, 7.209], [9.675, 1.639, 7.034], [0.621, 0.223, 0.073], [2.368, 2.872, 0.972]], "Si": [[7.74, 0.694, 9.098], [9.919, 9.183, 5.708], [0.636, 4.668, 8.795], [8.952, 3.937, 4.579], [2.821, 0.319, 3.13], [10.043, 3.051, 2.103], [5.274, 3.922, 9.951], [4.365, 3.901, 6.02], [2.333, 6.131, 6.678], [7.322, 7.498, 6.287], [4.051, 6.041, 1.004], [7.114, 2.533, 1.443]]}}, "run_times": ["a learned potential's quench at 7 K/ps in LAMMPS, 4 melts to a run, 4 runs (397 to 402 atoms): 3,461 to 4,778 s each on 4 vCPUs (AMD EPYC).", "a learned potential's quench of 6 small cells in LAMMPS (81 atoms): 192 s on 4 vCPUs (AMD EPYC).", "r²SCAN relaxation, 6 runs (81 atoms): 34 to 121 s each on 16 vCPUs (AMD EPYC, Intel Xeon).", "r²SCAN single point, 6 runs (81 atoms): 9 to 16 s each on 16 vCPUs (Intel Xeon).", "HSE06 single point, 6 runs (81 atoms): 22 to 28 s each on 16 vCPUs (Intel Xeon)."]}